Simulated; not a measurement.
{"property": "energy of slip along a plane", "host": "AlN", "host_structure": "wurtzite", "slip": "slip by 1/3[-1 2 -1 0] on (1 0 -1 0)", "condition": "2×10²⁰ free electrons per cm³", "series": ["The slip by 1/3[-1 2 -1 0] on (1 0 -1 0) in wurtzite AlN, by free carriers"], "definition": "It's the generalised stacking-fault energy: the excess over the perfect crystal, for each unit of area, as the crystal above a plane slips on that below. Its highest value is the unstable fault energy, and isn't a dislocation's Peierls barrier. On the straight path the atoms and the cell relax only along the normal. Its second half mirrors its first. No atom relaxes along the vector, and the plane keeps its smallest cell, so a lower route may exist. Where the plane has unlike gaps between its layers of atoms, the curve is for one of them, which the structure shows. The carriers have a uniform background of opposite charge in place of dopants, in the neutral crystal's lattice. The smearing weakens their binding, and a deep level can draw only on the carriers of this short cell.", "method": "r²SCAN, with plane waves and PAW, in a leaning periodic cell of 32 atoms with no vacuum, and one slip plane in its 22 Å. The learned potential PET-MAD mapped 121 shifts, up to 1.1 Å to either side of the straight path, in the unstrained neutral crystal. It found no route over 4% lower, and r²SCAN's top fell by under 2% when it was shaken and freed sideways. The plane waves faded out smoothly about a cutoff of 510 eV, with Gaussian smearing of 0.1 eV, and energies are taken to zero width. It was relaxed on 12×8×1 k-points, and its energy is on 26×16×2 (generalised). The DFT code's search for lower electronic states ran on each final structure, and included magnetic ones. HSE06, PBEsol and LDA repeated the highest points as single points on r²SCAN's structures, at 480, 480 and 480 eV. The structures were scaled by 1.002 for PBEsol and 0.994 for LDA, which brings the pure host to that functional's own volume. HSE06 took the coarser mesh, and its energies add r²SCAN's change from that to the finer one. There is no spin–orbit coupling, and no vibration or temperature. Neighbours are listed out to 2.30 Å, or to 1.22 times the nearest one's distance if that is more.", "known_errors": "The energy of slip hasn't been checked against measurements. Cells half as long again moved six curves' tops by 0.3% on average. A search on a wider grid, with about four times the points, found no lower unbroken path for any of 20 curves drawn at random. The effect of strain or of carriers hasn't been checked against measurements.", "geometry_r2SCAN": {"vector_in_the_printed_cells_ang": [-3.107, 0.0, 0.0], "its_length_ang": 3.107, "gap_between_the_atomic_planes_ang": 1.794}, "straight_path": {"highest_energy_mJ_per_m2": {"r2SCAN": 2738, "HSE06": 2729, "PBEsol": 2442, "LDA": 2542}, "agreement": "The methods agree on the sign. They span 296, or 11% of their mean size.", "its_share_of_the_vector": 0.5, "steepest_slope_r2SCAN_GPa": 28.21, "curve_r2SCAN": {"share_of_the_vector": [0.083, 0.167, 0.25, 0.333, 0.417, 0.5], "energy_mJ_per_m2": [159, 614, 1278, 1992, 2537, 2738], "restoring_stress_GPa": [12.17, 22.38, 27.92, 25.73, 15.16, 0.0], "expansion_along_the_normal_ang": [0.01, 0.04, 0.08, 0.12, 0.16, 0.18], "shortest_distance_across_the_plane_ang": ["N–Al 1.90", "Al–N 1.94", "Al–N 2.02", "N–Al 2.14", "N–Al 2.30", "Al–N 2.47"]}, "at_the_highest_point_r2SCAN": {"on_the_coarser_mesh_mJ_per_m2": 2734, "nearest_inequivalent_atoms": [{"element": "Al", "height_ang": -1.9, "neighbours_ang": "1 N at 1.892, 1 N at 1.900, 2 N at 1.931", "bader_charge_e": 2.49}, {"element": "Al", "height_ang": -0.96, "neighbours_ang": "1 N at 1.901, 2 N at 1.922", "bader_charge_e": 2.47}, {"element": "N", "height_ang": 0.87, "neighbours_ang": "1 Al at 1.901, 2 Al at 1.931", "bader_charge_e": -2.48}, {"element": "Al", "height_ang": 0.91, "neighbours_ang": "1 N at 1.901, 2 N at 1.922", "bader_charge_e": 2.47}, {"element": "Al", "height_ang": 1.85, "neighbours_ang": "1 N at 1.892, 1 N at 1.900, 2 N at 1.931", "bader_charge_e": 2.49}, {"element": "N", "height_ang": 1.88, "neighbours_ang": "1 Al at 1.875, 1 Al at 1.900, 2 Al at 1.922", "bader_charge_e": -2.5}], "cell_ang": [[3.107, 0.0, 0.0], [0.0, 4.979, 0.0], [-1.554, 0.0, 21.708]], "atoms_ang": ["Al 0.000 0.011 0.807", "N 0.000 3.090 0.805", "Al 1.554 2.501 1.702", "N 1.554 0.601 1.703", "Al 1.554 0.011 3.499", "N 1.554 3.090 3.493", "Al 0.000 2.501 4.392", "N 0.000 0.601 4.394", "Al 0.000 0.011 6.192", "N 0.000 3.090 6.179", "Al 1.554 2.501 7.081", "N 1.554 0.601 7.090", "Al 1.554 0.011 8.888", "N 1.554 3.090 8.861", "Al 0.000 2.501 9.828", "N 0.000 0.601 9.872", "Al 1.554 0.011 11.699", "N 1.554 3.090 11.655", "Al 0.000 2.501 12.639", "N 0.000 0.601 12.666", "Al 0.000 0.011 14.445", "N 0.000 3.090 14.436", "Al 1.554 2.501 15.334", "N 1.554 0.601 15.348", "Al 1.554 0.011 17.135", "N 1.554 3.090 17.132", "Al 0.000 2.501 18.028", "N 0.000 0.601 18.034", "Al 0.000 0.011 19.824", "N 0.000 3.090 19.823", "Al 1.554 2.501 20.719", "N 1.554 0.601 20.722"]}}, "perfect_crystal_r2SCAN": {"space_group": "P6_3mc (186)", "unstrained_cell_to_which_the_indices_refer": {"a_ang": 3.107, "b_ang": 3.107, "c_ang": 4.979, "alpha": 90.0, "beta": 90.0, "gamma": 120.0}, "bulk_modulus_at_fixed_shape_and_sites_GPa": 211, "unstrained_gap_eV": 4.91, "atoms": [{"element": "Al", "neighbours_ang": "3 N at 1.888, 1 N at 1.900", "bader_charge_e": 2.5}, {"element": "N", "neighbours_ang": "3 Al at 1.888, 1 Al at 1.900", "bader_charge_e": -2.5}]}, "run_times": ["r²SCAN relaxation of the perfect crystal, in the DFT code (4 atoms): 10 s on 8 vCPUs (AMD EPYC).", "a search of paths of slip on the learned potential PET-MAD (20 atoms): 26 s on 16 vCPUs (AMD EPYC).", "r²SCAN single points of the perfect crystal, in the DFT code (32 atoms): 117 s on 8 vCPUs (AMD EPYC).", "r²SCAN relaxations and single points along a slip, in the DFT code, 7 runs (32 atoms): 220 to 478 s each on 16 vCPUs (AMD EPYC, Intel Xeon).", "HSE06 single points on r²SCAN's structures, in the DFT code (32 atoms): 320 s on 16 vCPUs (Intel Xeon 6975P-C).", "PBEsol search for the perfect crystal's volume, in the DFT code (4 atoms): 4 s on 8 vCPUs (AMD EPYC).", "PBEsol single points on r²SCAN's structures, in the DFT code (32 atoms): 154 s on 16 vCPUs (Intel Xeon 6975P-C).", "LDA search for the perfect crystal's volume, in the DFT code (4 atoms): 4 s on 8 vCPUs (AMD EPYC).", "LDA single points on r²SCAN's structures, in the DFT code (32 atoms): 147 s on 16 vCPUs (Intel Xeon 6975P-C)."]}